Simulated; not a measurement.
{"material": "P6₃/mmc PdTe(10-10) on Pnma SrY₂O₄(001)", "family": "metals on semiconductors and insulators", "design": {"substrate": "SrY2O4", "film": "PdTe", "fit": 1}, "method": "One abrupt interface between two stoichiometric slabs in vacuum, at 0 K, with the film strained to the substrate. Indices are on the axes of each space group's standard setting. Each crystal was relaxed beforehand in r²SCAN+rVV10 in VASP. The learned potential PET-MAD ranked its faces and endings, and with D3 chose the arrangement, and but for magnetic metals and some other magnets set the film's thinning and inner displacements and each slab's far face, which DFT holds as they are. r²SCAN+rVV10 in our DFT code (PAW, 480 eV, dipole correction) relaxed up to 6 Å on each side of the interface, and the same atoms of each slab alone, for up to three pairs of endings. The values are those of the pair with the highest work of separation less the cost of its two cuts, which is the potential's less what the bare slabs gain in DFT. Band edges are those of the unstrained bulk crystals in HSE06, plus any spin–orbit shift from r²SCAN in VASP, lined up by the atoms' potentials in each slab's middle, and followed to the interface along any field there.", "check_against_measurements": {"summary": "The barriers were compared with published measurements on 249 pairs, whatever face was measured and with a pair's two barriers related by its measured gap, and were 0.45 eV off for electrons and 0.53 for holes (root mean square), with the largest misses on wide gaps. Their differences between two substrates under one metal beat predicting none, though for electrons only narrowly without the gaps of over 5 eV, but those between two metals on one substrate didn't: they were 0.44 eV off against 0.38, though 70% of those measured at 0.2 eV or more had the right sign. The works were compared with those of 62 pairs, mostly from liquid drops on ceramics or glass and then raised by 28% (the median by which the solid metals' calculated surface energies exceed their liquids' measured surface tensions), and were 0.76 J/m² too high on average, most of all on nitrides, SiC and diamond, and their differences were worse than predicting none (1.04 against 0.54 J/m²). The dipole is unchecked. Where two metals' barriers were calculated to differ by 0.65 eV or more, the measured difference was typically a third of that, so a ranking of metals is the calculation's, and may not hold in real contacts. The 25 electron barriers that were calculated at 0.6 eV or less, with 1.5 eV or more for holes, were 0.5 eV too low on average. About a fifth of the library was added after this comparison: most of its magnets, ordered alloys and semimetals, every crystal of over 24 atoms, and those with Pr, Nd or a noble gas. Eleven electron barriers with those metals, seven of them Cr's, were then 0.77 eV off, or 0.43 without Cr on BN, which was 2.2 eV too low. Three more were stopped unfinished.", "properties": {"electron barrier": {"bar": "missed, with an error in a change of substrate of 0.63 eV, against a bar of 0.40 and 1.31 for predicting no change", "least_change_taken_as_resolved": "0.65 eV"}, "hole barrier": {"bar": "missed, with an error in a change of substrate of 0.80 eV, against a bar of 0.40 and 1.71 for predicting no change", "least_change_taken_as_resolved": "0.8 eV"}}, "failed": {"a barrier's change between two metals on one substrate": "an error of 0.44 eV, against a bar of 0.40 and 0.38 for predicting no change", "work of separation": "an error in a change of 1.04 J/m², against a bar of 0.45 and 0.54 for predicting no change"}}, "known_limit": "Against measurements of liquid metals on crystals with a gap, this method's works of separation did worse than predicting no change. They are those of ideal, clean faces, and can be many times the measured ones, above all on diamond, SiC and nitrides.", "warnings": ["Only those faces of SrY₂O₄ that have small cells were tried, so it may have one of lower energy.", "Nothing tests how far the two crystals would react in time, or whether this interface could be grown. Other faces, endings or oxygen contents can give very different values."], "substrate": {"formula": "SrY2O4", "space_group": "Pnma", "lattice_lengths_A": [10.03, 3.404, 11.889], "face": "(001)", "cells_in_the_ending": 1, "outer_planes_before_relaxing": "O, O at 0.5 Å, Sr at 0.8 Å, Y₂ at 1.3 Å", "on_the_relaxed_bare_face": "each element's outermost atom lies at a depth of 0.0 Å for O, 0.8 Å for Sr and 0.9 Å for Y", "hse06_gap_eV": 5.3, "r2scan_rvv10_gap_without_spin_orbit_coupling_eV": 4.25, "spin_orbit_coupling_included": true, "bare_ionisation_energy_eV": 6.36, "bare_electron_affinity_eV": 1.06}, "film": {"formula": "PdTe", "space_group": "P6_3/mmc", "lattice_lengths_A": [4.17, 4.17, 5.708], "face": "(10-10)", "cells_in_the_ending": 1, "outer_planes_before_relaxing": "Te, Pd₂ at 1.2 Å, Te at 2.4 Å", "on_the_relaxed_bare_face": "each element's outermost atom lies at a depth of 0.0 Å for Te and 1.3 Å for Pd", "note": "The lattice lengths are the unstrained crystal's, and the bare levels the strained film's.", "bare_work_function_eV": 4.99}, "fit": "3 cells of PdTe(10-10) on 2 of SrY₂O₄(001), with [1-21-3] along [010], in 68.3 Å² and 160 atoms; the film is strained by −0.1% and −4.3% in the plane and +3.2% along its normal", "values": {"electron_barrier_eV": 2.73, "hole_barrier_eV": 2.57, "work_of_separation_J_per_m2": 0.61, "shortest_distance_across_A": 2.08, "interface_dipole_eV": 1.19}, "standard_errors": {}, "definitions": {"electron_barrier_eV": "The substrate's conduction edge less the Fermi level.", "hole_barrier_eV": "The Fermi level less the substrate's valence edge.", "work_of_separation_J_per_m2": "The energy to part the interface into two relaxed slabs, with the film still strained.", "shortest_distance_across_A": "The shortest distance between an atom of the substrate and one of the film.", "interface_dipole_eV": "How far joining raises the film's levels against the substrate's, from where a common vacuum level puts them."}, "search": ["the learned potential PET-MAD, with D3's dispersion, relaxed 32 placings, and has a work of separation of 0.65 J/m² for this one", "SrY₂O₄ ends, before relaxing and in one cell of its face, in O, O at 0.5 Å, Sr at 0.8 Å, Y₂ at 1.3 Å", "PdTe ends, before relaxing and in one cell of its face, in Te, Pd₂ at 1.2 Å, Te at 2.4 Å"], "other_endings": [], "bonding": "shortest distance across 2.08 Å (Te–O, the film's atom first); contacts within 1.17 times their covalent radii and 0.7 Å of both atoms' shortest: Te–O 1.5 per nm² at 2.08 Å, Te–Sr 2.9 per nm² at 3.28–3.45 Å, Te–Y 1.5 per nm² at 3.31 Å", "structure": {"cell_A": [[6.808, 0.0, 0.0], [0.0, 10.03, 0.0], [0.0, 0.0, 51.84]], "symbols": "O O Sr Y Y O O O O Y Y Sr O O O O Sr Y Y O O O O Y Y Sr O O O O Sr Y Y O O O O Y Y Sr O O O O Sr Y Y O O O O Y Y Sr O O O O Sr Y Y O O O O Y Y Sr O O O O Sr Y Y O O O O Y Y Sr O O O O Sr Y Y O O O O Y Y Sr O O O O Sr Y Y O O O O Y Y Sr O O Te Pd Pd Te Te Pd Pd Te Te Pd Pd Te Te Pd Pd Te Te Pd Pd Te Te Pd Pd Te Te Pd Pd Te Te Pd Pd Te Te Pd Pd Te Te Pd Pd Te Te Pd Pd Te Te Pd Pd Te", "substrate_atoms": 112, "positions_from_the_learned_potential_A": [[0.85, 9.71, 6.8], [2.55, 2.81, 7.39], [0.85, 7.52, 7.56], [0.85, 3.99, 7.94], [2.55, 0.62, 7.73], [2.55, 5.67, 8.04], [2.55, 8.54, 9.06], [0.85, 1.19, 9.42], [0.85, 4.26, 10.09], [0.85, 9.24, 10.49], [2.55, 5.8, 10.48], [2.55, 2.4, 10.88], [0.85, 7.08, 11.29], [2.55, 9.88, 11.73], [2.55, 4.87, 12.53], [0.85, 2.12, 13.01], [2.55, 7.5, 13.32], [2.55, 0.78, 13.77], [0.85, 4.24, 13.78], [0.85, 9.28, 14.18], [0.85, 6.28, 14.87], [2.55, 3.75, 15.33], [2.55, 0.75, 16.02], [2.55, 5.79, 16.41], [0.85, 9.25, 16.43], [0.85, 2.53, 16.88], [2.55, 7.91, 17.19], [0.85, 5.16, 17.67], [0.85, 0.15, 18.47], [2.55, 2.89, 18.96], [0.85, 7.55, 19.26], [0.85, 4.24, 19.71], [2.55, 0.77, 19.73], [2.55, 5.77, 20.12], [2.55, 8.76, 20.81], [0.85, 1.27, 21.28], [0.85, 4.26, 21.97], [0.85, 9.26, 22.36], [2.55, 5.79, 22.37], [2.55, 2.48, 22.83], [0.85, 7.14, 23.13], [2.55, 9.88, 23.62], [2.55, 4.79, 24.34], [0.85, 2.07, 24.87], [2.55, 7.48, 25.25], [2.55, 0.8, 25.67], [0.86, 4.21, 25.59], [0.85, 9.32, 26.08], [0.87, 6.19, 26.62], [2.58, 3.63, 27.13], [2.57, 0.76, 28.03], [2.52, 5.74, 28.27], [0.86, 9.18, 28.28], [0.83, 2.6, 28.64], [2.55, 7.89, 28.59], [0.85, 4.89, 29.28], [4.26, 9.71, 6.8], [5.96, 2.81, 7.39], [4.25, 7.52, 7.56], [4.26, 3.99, 7.94], [5.96, 0.62, 7.73], [5.95, 5.67, 8.04], [5.96, 8.54, 9.06], [4.25, 1.19, 9.42], [4.25, 4.26, 10.09], [4.26, 9.24, 10.49], [5.96, 5.8, 10.48], [5.96, 2.4, 10.88], [4.25, 7.08, 11.29], [5.96, 9.88, 11.73], [5.96, 4.87, 12.53], [4.25, 2.12, 13.01], [5.96, 7.5, 13.32], [5.96, 0.78, 13.77], [4.25, 4.24, 13.78], [4.25, 9.28, 14.18], [4.25, 6.28, 14.87], [5.96, 3.75, 15.33], [5.96, 0.75, 16.02], [5.96, 5.79, 16.41], [4.25, 9.25, 16.43], [4.25, 2.53, 16.88], [5.96, 7.91, 17.19], [4.25, 5.16, 17.67], [4.25, 0.15, 18.47], [5.96, 2.89, 18.96], [4.25, 7.55, 19.26], [4.25, 4.24, 19.71], [5.96, 0.77, 19.73], [5.96, 5.77, 20.12], [5.96, 8.76, 20.81], [4.25, 1.27, 21.28], [4.25, 4.26, 21.97], [4.25, 9.26, 22.36], [5.96, 5.79, 22.37], [5.96, 2.48, 22.83], [4.25, 7.14, 23.13], [5.96, 9.88, 23.62], [5.96, 4.81, 24.35], [4.25, 2.07, 24.85], [5.96, 7.49, 25.26], [5.95, 0.8, 25.67], [4.26, 4.21, 25.6], [4.25, 9.29, 26.06], [4.24, 6.18, 26.65], [5.93, 3.64, 27.11], [5.91, 0.78, 28.02], [6.01, 5.73, 28.23], [4.26, 9.15, 28.22], [4.24, 2.57, 28.71], [5.96, 7.88, 28.46], [4.3, 4.92, 29.45], [5.59, 2.76, 45.04], [5.61, 5.27, 43.76], [1.02, 3.59, 43.77], [3.31, 4.43, 42.66], [6.72, 4.43, 41.31], [4.44, 3.6, 40.1], [6.72, 1.92, 40.1], [2.18, 2.76, 38.84], [5.59, 2.76, 37.64], [5.59, 5.25, 36.4], [1.04, 3.58, 36.39], [3.32, 4.43, 35.19], [6.76, 4.39, 33.84], [4.47, 3.58, 32.76], [6.73, 1.89, 32.64], [2.29, 2.6, 31.55], [1.05, 6.1, 45.04], [1.08, 8.62, 43.76], [3.28, 6.94, 43.77], [5.58, 7.78, 42.66], [2.18, 7.78, 41.31], [6.71, 6.94, 40.1], [2.19, 5.27, 40.1], [4.45, 6.1, 38.84], [1.05, 6.1, 37.64], [1.05, 8.6, 36.4], [3.33, 6.96, 36.34], [5.63, 7.72, 35.11], [2.28, 7.66, 33.77], [6.68, 6.85, 32.66], [2.18, 5.2, 32.6], [4.4, 5.96, 31.36], [3.32, 9.45, 45.04], [3.35, 1.93, 43.76], [5.55, 0.25, 43.77], [1.04, 1.09, 42.66], [4.45, 1.09, 41.31], [2.17, 0.26, 40.1], [4.46, 8.61, 40.1], [6.72, 9.44, 38.84], [3.32, 9.44, 37.64], [3.32, 1.91, 36.4], [5.58, 0.23, 36.36], [1.06, 1.05, 35.18], [4.46, 1.09, 33.89], [2.2, 0.15, 32.76], [4.54, 8.58, 32.69], [6.75, 9.47, 31.4]], "relaxed_positions_A": [[0.85, 9.71, 6.8], [2.55, 2.81, 7.39], [0.85, 7.52, 7.56], [0.85, 3.99, 7.94], [2.55, 0.62, 7.73], [2.55, 5.67, 8.04], [2.55, 8.54, 9.06], [0.85, 1.19, 9.42], [0.85, 4.26, 10.09], [0.85, 9.24, 10.49], [2.55, 5.8, 10.48], [2.55, 2.4, 10.88], [0.85, 7.08, 11.29], [2.55, 9.88, 11.73], [2.55, 4.87, 12.53], [0.85, 2.12, 13.01], [2.55, 7.5, 13.32], [2.55, 0.78, 13.77], [0.85, 4.24, 13.78], [0.85, 9.28, 14.18], [0.85, 6.28, 14.87], [2.55, 3.75, 15.33], [2.55, 0.75, 16.02], [2.55, 5.79, 16.41], [0.85, 9.25, 16.43], [0.85, 2.53, 16.88], [2.55, 7.91, 17.19], [0.85, 5.16, 17.67], [0.85, 0.15, 18.47], [2.55, 2.89, 18.96], [0.85, 7.55, 19.26], [0.85, 4.24, 19.71], [2.55, 0.77, 19.73], [2.55, 5.77, 20.12], [2.55, 8.76, 20.81], [0.85, 1.27, 21.28], [0.85, 4.26, 21.97], [0.85, 9.26, 22.36], [2.55, 5.79, 22.37], [2.55, 2.48, 22.83], [0.85, 7.14, 23.13], [2.55, 9.88, 23.62], [2.55, 4.81, 24.35], [0.85, 2.08, 24.9], [2.55, 7.49, 25.23], [2.55, 0.79, 25.66], [0.85, 4.22, 25.6], [0.85, 9.31, 26.09], [0.87, 6.21, 26.64], [2.58, 3.66, 27.15], [2.57, 0.77, 28.02], [2.51, 5.77, 28.27], [0.85, 9.19, 28.28], [0.83, 2.61, 28.62], [2.54, 7.91, 28.63], [0.84, 4.9, 29.29], [4.26, 9.71, 6.8], [5.96, 2.81, 7.39], [4.25, 7.52, 7.56], [4.26, 3.99, 7.94], [5.96, 0.62, 7.73], [5.95, 5.67, 8.04], [5.96, 8.54, 9.06], [4.25, 1.19, 9.42], [4.25, 4.26, 10.09], [4.26, 9.24, 10.49], [5.96, 5.8, 10.48], [5.96, 2.4, 10.88], [4.25, 7.08, 11.29], [5.96, 9.88, 11.73], [5.96, 4.87, 12.53], [4.25, 2.12, 13.01], [5.96, 7.5, 13.32], [5.96, 0.78, 13.77], [4.25, 4.24, 13.78], [4.25, 9.28, 14.18], [4.25, 6.28, 14.87], [5.96, 3.75, 15.33], [5.96, 0.75, 16.02], [5.96, 5.79, 16.41], [4.25, 9.25, 16.43], [4.25, 2.53, 16.88], [5.96, 7.91, 17.19], [4.25, 5.16, 17.67], [4.25, 0.15, 18.47], [5.96, 2.89, 18.96], [4.25, 7.55, 19.26], [4.25, 4.24, 19.71], [5.96, 0.77, 19.73], [5.96, 5.77, 20.12], [5.96, 8.76, 20.81], [4.25, 1.27, 21.28], [4.25, 4.26, 21.97], [4.25, 9.26, 22.36], [5.96, 5.79, 22.37], [5.96, 2.48, 22.83], [4.25, 7.14, 23.13], [5.96, 9.88, 23.62], [5.96, 4.82, 24.36], [4.25, 2.08, 24.87], [5.96, 7.49, 25.24], [5.95, 0.79, 25.66], [4.25, 4.23, 25.61], [4.25, 9.29, 26.07], [4.24, 6.2, 26.67], [5.92, 3.67, 27.13], [5.91, 0.78, 28.02], [6.01, 5.76, 28.22], [4.25, 9.16, 28.24], [4.24, 2.58, 28.69], [5.96, 7.9, 28.51], [4.29, 4.98, 29.5], [5.61, 2.69, 45.03], [5.64, 5.2, 43.76], [1.04, 3.52, 43.76], [3.34, 4.36, 42.66], [6.74, 4.36, 41.31], [4.47, 3.53, 40.09], [6.75, 1.85, 40.1], [2.21, 2.68, 38.83], [5.61, 2.68, 37.64], [5.61, 5.16, 36.39], [1.08, 3.51, 36.38], [3.34, 4.36, 35.17], [6.77, 4.35, 33.86], [4.52, 3.51, 32.75], [6.77, 1.83, 32.71], [2.3, 2.55, 31.55], [1.07, 6.03, 45.03], [1.1, 8.54, 43.76], [3.31, 6.86, 43.76], [5.61, 7.7, 42.66], [2.21, 7.7, 41.31], [6.74, 6.87, 40.09], [2.21, 5.19, 40.1], [4.48, 6.03, 38.83], [1.08, 6.03, 37.64], [1.08, 8.51, 36.37], [3.35, 6.88, 36.35], [5.65, 7.64, 35.1], [2.3, 7.63, 33.79], [6.74, 6.8, 32.68], [2.2, 5.13, 32.63], [4.44, 5.84, 31.39], [3.34, 9.37, 45.03], [3.37, 1.86, 43.76], [5.58, 0.18, 43.76], [1.07, 1.02, 42.66], [4.47, 1.02, 41.31], [2.2, 0.18, 40.09], [4.48, 8.54, 40.1], [6.75, 9.37, 38.83], [3.35, 9.37, 37.64], [3.37, 1.84, 36.38], [5.6, 0.14, 36.34], [1.09, 0.98, 35.19], [4.5, 1.03, 33.9], [2.25, 0.1, 32.75], [4.59, 8.56, 32.74], [6.79, 9.42, 31.46]], "largest_force_eV_per_A": 0.038}, "run_times": ["structure search with the learned potential PET-MAD and D3 (160 atoms): 203 s on 16 vCPUs (Intel Xeon).", "r²SCAN+rVV10 potentials and edges of a bulk crystal in our DFT code (28 atoms): 9 s on 16 vCPUs (AMD EPYC).", "HSE06 band edges of a bulk crystal in our DFT code (28 atoms): 7 s on 60 vCPUs (AMD EPYC).", "r²SCAN+rVV10 relaxation of a slab in our DFT code, 3 runs (48 to 160 atoms): 79 to 994 s each on 16 vCPUs (Intel Xeon).", "r²SCAN+rVV10 single point of a slab in our DFT code (160 atoms): 379 s on 60 vCPUs (Intel Xeon).", "r²SCAN+rVV10 single point of a slab in our DFT code, 2 runs (48 to 112 atoms): 101 to 243 s each on 16 vCPUs (Intel Xeon)."]}